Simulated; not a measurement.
{"reaction": "RhH(CO)3 + NH3 → RhH2(NH2)(CO)3", "what": "Oxidative addition in the gas: the metal inserts into the N–H bond of NH3.", "about": "One reaction of two uncharged molecules in the gas. The first is a precursor for atomic layer or chemical vapour deposition, a fragment of one or the product of its earlier exchanges, and the other a co-reactant, etchant, by-product or radical that it may meet. Such reactions run where doses overlap, and are only analogues of those on a surface. The reaction was listed by rule, so the same pair may react faster in another way, and its molecules may never have been made. Each is taken as a monomer, though some, such as BH3 and many of Al's, dimerise. Formulas show which atoms are joined, and no multiple bonds.", "method": {"program": "PySCF 2.15.1, in Gaussian basis sets with density fitting. Elements beyond Kr have scalar-relativistic core potentials, and lighter ones no relativity.", "search": "The learned potential OrbMol-v2 searched each molecule's shapes, conformers and spins. It sought the path from random guesses with the bonds half made, and by drawing the free molecules together, and followed each saddle down on both sides. Isomers of one complex are taken to interconvert freely.", "structures": "The lowest few forms of each molecule and the lowest path's saddles were relaxed in ωB97X-D3(BJ), in def2-TZVP with def2-SVP on C and H. So were that path's intermediates, and the reactants' complex and the deepest one where the potential binds them by over 34 kJ/mol, in one whole spin. That functional also gave the harmonic vibrations (by finite differences), the dipoles, the Mayer bond orders and the Hirshfeld charges, whose free atoms are spherical, spin-restricted Hartree–Fock ones.", "energies": "Single points on those structures in def2-TZVPD, with no counterpoise correction. ωB97M-V is the main method, and each molecule has the spin that is lowest in it. Open shells are unrestricted, and so is a singlet saddle, pair's complex or molecule with a partly filled d shell, where ωB97X-D3(BJ) finds that lower. Those states were tested for stability only in that functional, from which the others start. The d⁰ molecules of Cr, Ru and Os were tested too, unless a doubt says otherwise, but are taken as open shells only where all four functionals prefer that by 8 kJ/mol or more, since exact exchange favours it. Other singlet molecules are restricted and untested. r²SCAN has no exact exchange, and usually puts barriers too low. Spin–orbit coupling is left out, but for the levels of free O, OH and halogen atoms, which are from separate first-order PBE0 runs in our DFT code.", "CCSD(T)": "On restricted Hartree–Fock orbitals with a frozen core, in def2-TZVPP, plus MP2's change on going to def2-QZVPP. It isn't extrapolated to a complete basis. Transition metals' outer s and p shells, and the d shells of Ga to Br and In to I, are correlated in these valence bases with no counterpoise correction, which overbinds their saddles and complexes (by up to 26 kJ/mol, or 39%, in a few tests in MP2).", "thermal_terms": "Ideal gases at 1 bar, of rigid rotors with unscaled harmonic vibrations, each in one conformer. The entropy of modes under about 100 cm⁻¹ is damped by Grimme's formula. All the methods share these terms.", "rates": "Transition-state theory from the free reactants over each saddle, with Eckart's tunnelling. That is in series with their meeting, as hard spheres 5 Å across, and with the products' parting, by detailed balance with such a meeting (or for a single product, with its falling apart at kT/h). They're forward rates, in the limit of high pressure, with any complex in a steady state. An error of 10 kJ/mol changes one eightfold at 300 °C. The shared entropies' error can be tenfold too, and isn't in the spread."}, "known_errors": ["Against measurements on small molecules, ωB97M-V missed three of our five marks. Its reaction enthalpies are off by 7 kJ/mol on average (8%) in 27 cases with no transition metal, which passed, and by 20 (24%) in 14 with one, which missed. Its 16 rates of abstraction are off threefold on average, which passed. Its 12 other rates are off twentyfold, and their changes between like cases by 106%, which missed. The worst are its only two of transition metals: Ti(NMe2)4 with NH3 is ten million times too slow, for no known reason, and Fe(CO)4 with H2, which changes spin, 20,000 times too fast. Its 20 activation energies are off by 7 kJ/mol (42%), which missed. In that order CCSD(T), which lacks that Ti case, is off by 6%, 16%, elevenfold, eightfold and 21%. Four more cases have no calculated rate. Nearly all the rates are of silanes and germanes, and none is of Mo, W, Ru, Rh or Ir, nor of an exchange between centres, a silylation, an addition to an oxo or a transfer of O.", "In 47 random cases with a rate, most of them small, a separate search from other random starts gave one over ten times higher in 1 (2%), by 300,000 times, and over ten times lower in 2.", "DFT refines only the potential's lowest saddle for a stage, unless that fails. "], "molecules": {"RhH(CO)3": {"spin": "singlet", "charges_e": ["Rh +0.07"], "dipole_D": 0.82, "symmetry_number": 2}, "NH3": {"spin": "singlet", "reacting_bonds": ["N–H 1.01 Å, order 1.00"], "charges_e": ["N -0.33"], "dipole_D": 1.7, "symmetry_number": 3}, "RhH2(NH2)(CO)3": {"spin": "singlet", "reacting_bonds": ["Rh–N 2.07 Å, order 0.86", "Rh–H 1.56 Å, order 0.86"], "charges_e": ["Rh +0.27"], "dipole_D": 1.87, "symmetry_number": 1}}, "the_parted_bond_in_the_product": "N–H 2.52 Å, order 0.03", "reaction_enthalpy_at_298_K_kJ_mol": {"ωB97M-V": 89.0, "PW6B95-D3(BJ)": 104.8, "PBE0-D3(BJ)": 96.7, "r²SCAN-D4": 75.2, "CCSD(T)": 83.2, "range": "29.6 kJ/mol, 33% of their mean size", "signs": "agree"}, "of_which_zero_point_kJ_mol": 3.9, "reaction_entropy_at_298_K_J_mol_K": -137.5, "ωB97M-V_reaction_free_energy_at_1_bar_kJ_mol": {"100 °C": 140.6, "200 °C": 154.8, "300 °C": 168.8, "400 °C": 182.7}, "paths": [{"whole_spin": "singlet", "tries": 256, "path": "The lowest found. A lower one may exist.", "stages": [{"saddle_between": "the reactants' complex and the product, by descents in DFT", "imaginary_mode_cm-1": "1106i", "enthalpy_over_the_free_reactants_at_298_K_kJ_mol": {"ωB97M-V": 149.5, "PW6B95-D3(BJ)": 161.4, "PBE0-D3(BJ)": 150.6, "r²SCAN-D4": 130.1, "CCSD(T)": 140.9, "range": "31.3 kJ/mol, 21% of their mean size", "signs": "agree"}, "of_which_zero_point_kJ_mol": -1.9, "entropy_at_298_K_J_mol_K": -139.4, "parting": ["N–H 1.58 Å, order 0.36"], "forming": ["Rh–N 2.12 Å, order 0.62", "Rh–H 1.59 Å, order 0.61"], "charge_on_the_first_reactants_atoms_e": 0.16, "structure_Å": "Rh 0.00 0.00 0.00; C 0.11 0.46 -1.85; O 0.23 0.69 -2.96; C -1.97 -0.29 0.08; O -3.08 -0.50 0.12; C 0.18 1.82 1.03; O 0.41 2.77 1.60; H 1.57 0.02 -0.13; N 0.31 -1.30 1.64; H 0.30 -1.56 0.08; H 1.24 -1.70 1.71; H -0.34 -2.06 1.77"}], "lowest_complexes_found": [{"what": "the reactants' complex", "enthalpy_over_the_free_reactants_at_298_K_kJ_mol": {"ωB97M-V": -38.3, "PW6B95-D3(BJ)": -30.9, "PBE0-D3(BJ)": -43.3, "r²SCAN-D4": -57.6, "range": "26.7 kJ/mol, 63% of their mean size", "signs": "agree"}, "entropy_at_298_K_J_mol_K": -144.6, "parting": ["N–H 1.01 Å, order 0.98"], "forming": ["Rh–N 2.25 Å, order 0.32", "Rh–H 2.78 Å, order 0.00"], "charge_on_the_first_reactants_atoms_e": -0.21}]}], "rates": {"°C": [100, 200, 300, 400], "log10_rate_constant_cm3_per_molecule_and_s": {"ωB97M-V": [-34.3, -29.8, -26.9, -24.7], "PW6B95-D3(BJ)": [-35.9, -31.1, -27.9, -25.7], "PBE0-D3(BJ)": [-34.4, -29.9, -27.0, -24.8], "r²SCAN-D4": [-31.6, -27.7, -25.1, -23.2], "CCSD(T)": [-33.1, -28.9, -26.1, -24.1], "range": [4.3, 3.4, 2.8, 2.5]}, "ωB97M-V_log10_chance_per_collision": [-25.0, -20.6, -17.7, -15.6], "ωB97M-V_limited_at_300_°C_by": "a saddle", "ωB97M-V_tunnelling_factor_at_the_highest_saddle": [2.4, 1.7, 1.4, 1.3]}, "doubts": ["A single product has to lose its energy in collisions, so at a reactor's low pressure the rate can be far lower, or the product may fall apart in another way."], "run_times": ["search over shapes, conformers and spins, with the learned potential OrbMol-v2, 3 runs (4 to 12 atoms): 12 to 65 s each on 4 vCPUs (AMD EPYC).", "ωB97X-D3(BJ) relaxations and vibrations, and single points in four functionals, in PySCF (8 atoms): 1,799 s on 16 vCPUs (Intel Xeon).", "ωB97X-D3(BJ) relaxations and vibrations, and single points in four functionals, in PySCF (4 atoms): 16 s on 4 vCPUs (AMD EPYC).", "ωB97X-D3(BJ) relaxations and vibrations, and single points in four functionals, in PySCF (12 atoms): 1,023 s on 8 vCPUs (AMD EPYC).", "search for a reaction's path, with the learned potential OrbMol-v2, 3 runs (12 atoms): 220 to 324 s each on 16 vCPUs (AMD EPYC, Intel Xeon).", "ωB97X-D3(BJ) saddle search and vibrations, and single points in four functionals, in PySCF (12 atoms): 1,157 s on 8 vCPUs (Intel Xeon).", "ωB97X-D3(BJ) relaxation of a complex, its vibrations, and single points in four functionals, in PySCF (12 atoms): 926 s on 8 vCPUs (Intel Xeon).", "CCSD(T) in a triple-zeta basis, and MP2 in that and a quadruple-zeta one, in PySCF, 3 runs (8 to 12 atoms): 935 to 4,072 s each on 16 vCPUs (AMD EPYC).", "CCSD(T) in a triple-zeta basis, and MP2 in that and a quadruple-zeta one, in PySCF (4 atoms): 8 s on 4 vCPUs (AMD EPYC)."]}